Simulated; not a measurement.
{"formula": "TiFe", "space_group": "Pm-3m", "property": "orbital make-up of the electronic states", "method": {"name": "r²SCAN, with Löwdin's projections of the states", "program": "our DFT code", "known_error": "In our tests on 61 crystals, our DFT code and VASP agreed within 0.05 eV on a centre and 1 point on a share nine times in ten, but another choice of orbitals often changes a share by 10 to 60% of itself, and typically moves a centre by 0.1 eV, or by 0.3 for an early metal's d and 0.7 for a metal's p."}, "notes": ["Our DFT code projects the states on free atoms' orbitals, made orthogonal by Löwdin's method, and our own script averages over energy, so counts and shares are approximate.", "A shell's centre is the mean energy of the middle 80% of its filled states, over all its element's atoms, and its marks are the means around their 10% and 90% points. Its count includes its share of the bonds, so a formally empty shell has one too.", "Energies are from the Fermi level, and states are counted down to −12 eV, or −17 for Ti 3d. A shell may have gaps between its marks, so its centre is a mean and needn't be a level. Weight in a distant band can pull a mark far out, and the centre too.", "Densities of states are of both spins, and are converged to about 5%, except beside narrow peaks and in dips. Those at the Fermi level are averaged over about 0.1 eV, so beside a steep edge they take in its tail.", "The rest of the states lies in shells that aren't named, such as most elements' outer s, or in no orbital, as between the atoms. Most metals' empty p shells aren't projected on, so their neighbours' counts and shares take in part of that weight."], "structure": {"cell": {"a": 2.938}, "sites": [["Ti", "1a", 0, 0, 0], ["Fe", "1b", 0.5, 0.5, 0.5]], "relaxed_in": "r²SCAN", "starting_structure": "a guess, made by putting other elements into another crystal's structure, and relaxing or resizing it with learned potentials"}, "values": {"filled_shells": {"Ti 3d": {"electrons_per_atom": 2.9, "centre_eV": -2.47, "lower_mark_eV": -4.0, "upper_mark_eV": -1.2}, "Fe 3d": {"electrons_per_atom": 7.0, "centre_eV": -2.09, "lower_mark_eV": -3.4, "upper_mark_eV": -1.2}}, "states_at_the_fermi_level_per_eV_per_atom": 0.19, "mean_states_per_eV_per_atom_in_ranges_from_the_fermi_level": {"−1.5 to 0 eV": 0.88, "−0.3 to 0 eV": 0.18, "0 to 0.3 eV": 0.19, "0 to 1.5 eV": 1.37}, "shares_at_the_fermi_level_percent": {"Ti 3d": 47, "Fe 3d": 30, "the rest": 23}, "states_at_the_fermi_level_per_eV_per_atom_of_its_element": {"Ti 3d": 0.18, "Fe 3d": 0.11}}, "ground_state": {"method": "r²SCAN", "program": "our DFT code", "energy_above_hull_meV_per_atom": 0, "magnetic_order": "none"}, "notes_on_the_results": {"notes": ["Within 1.5 eV of the Fermi level the density of states, per eV and atom and averaged over about 0.1 eV, is highest (3.00) at −1.45 eV. It stays above half of that from −2.53 to −1.23 eV, which reaches beyond those 1.5 eV. Within 1.5 eV of the Fermi level it is lowest (0.18) at −0.10 eV.", "The remaining notes are on the crystal's structure and ground state.", "The crystal's relaxation began in space group Cmcm with 4 atoms in the primitive cell, and ended within 0.03 Å of the higher symmetry of space group Pm-3m."]}, "run_times": {"this_property": ["Our DFT code, r²SCAN single point with density of states (2 atoms, 12×12×12 k-mesh, 22×22×22 k-mesh for the density of states): 6 s on 4 vCPUs (Intel Xeon)."]}}